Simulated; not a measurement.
{"material": "amorphous Si₉₀Y₁₀ oxide", "family": "silicate, aluminate and oxynitride glasses", "design": {"Al": 0, "Mg": 0, "Sr": 0, "La": 0, "Y": 10, "Sc": 0, "Ta": 0, "Ti": 0, "nitrogen": 0}, "nominal_atomic_percent": {"Si": 30.51, "Y": 3.39, "O": 66.1}, "method": "One small cell of this glass, which a learned potential quenched from the melt. r²SCAN in the DFT code relaxed the atoms without spin, in a cell whose volume the potential had set, and HSE06 was run on the result. A gap lies between a cell's highest filled and lowest empty levels at Γ, so tail and defect states count. The formation energy is from the elements' crystals and O₂ and N₂ molecules, with no correction. The quench is many orders of magnitude faster than any real melt's, and the glass has no hydrogen or pores, so a deposited film may be denser or lighter. This composition may crystallise or unmix when it is really melted.", "check_against_measurements": "None of these values has been checked against measurements.", "atoms_in_the_cell": {"O": 53, "Si": 25, "Y": 2}, "shows_crystalline_order": false, "formation_energy_ev_per_atom": -2.975, "r2scan_gap_ev": 5.382, "hse06_gap_ev": 6.518, "relaxation": {"converged": true, "steps": 9, "energy_change_ev": -0.089, "largest_force_left_ev_per_angstrom": 0.047}, "structure_from_the_learned_potential": {"cubic_cell_side_angstrom": 10.623, "positions_angstrom": {"O": [[7.887, 7.822, 4.323], [5.023, 9.314, 8.498], [9.748, 7.529, 8.82], [0.681, 8.85, 2.187], [0.895, 0.081, 0.301], [1.796, 3.369, 4.05], [8.361, 5.373, 4.943], [3.394, 5.624, 7.769], [6.23, 1.154, 4.793], [1.331, 8.14, 10.406], [9.711, 0.507, 6.149], [1.02, 2.31, 9.613], [8.613, 5.526, 2.457], [1.414, 1.171, 7.286], [0.545, 9.187, 7.306], [8.14, 3.08, 2.251], [3.956, 2.415, 5.272], [2.144, 7.808, 4.086], [5.236, 5.82, 2.005], [0.192, 6.218, 1.17], [1.089, 6.55, 7.23], [9.27, 4.292, 0.233], [0.194, 1.245, 3.866], [3.443, 2.461, 8.489], [5.62, 2.309, 10.025], [6.146, 8.692, 6.19], [10.351, 6.927, 3.928], [1.444, 3.9, 7.606], [3.985, 4.821, 4.217], [6.426, 0.81, 2.142], [9.353, 1.658, 0.275], [10.611, 9.403, 4.538], [3.618, 8.112, 6.644], [5.682, 1.787, 7.284], [0.213, 3.03, 1.936], [8.389, 0.097, 3.845], [5.069, 7.784, 0.132], [6.554, 4.317, 3.64], [4.053, 2.819, 2.574], [1.547, 5.586, 9.684], [4.282, 10.587, 6.192], [4.484, 5.282, 10.202], [10.004, 0.413, 8.743], [5.497, 4.132, 8.103], [5.735, 6.763, 8.44], [7.319, 8.631, 9.475], [2.862, 6.54, 1.159], [9.5, 9.089, 0.276], [9.416, 7.364, 6.336], [6.019, 9.383, 3.674], [8.351, 6.731, 0.209], [9.676, 3.578, 4.163], [5.43, 6.825, 4.45]], "Si": [[0.452, 9.205, 0.658], [1.804, 5.373, 8.133], [0.006, 1.122, 10.054], [6.779, 0.219, 3.565], [0.128, 0.148, 7.333], [1.486, 6.608, 0.313], [0.675, 8.238, 3.672], [4.813, 5.465, 8.619], [5.045, 1.347, 5.866], [9.824, 0.17, 4.556], [8.302, 4.368, 3.585], [6.38, 8.187, 4.675], [5.389, 5.433, 3.57], [8.721, 8.036, 9.964], [5.787, 8.155, 9.319], [10.517, 7.711, 7.428], [4.733, 9.201, 6.887], [1.866, 2.431, 8.228], [9.389, 2.98, 1.188], [9.278, 5.715, 1.023], [3.422, 3.231, 3.968], [9.029, 6.822, 4.875], [5.082, 2.598, 8.557], [0.339, 2.818, 3.551], [4.417, 6.422, 0.743]], "Y": [[3.02, 6.596, 5.471], [5.896, 2.672, 1.481]]}}, "structure_relaxed_by_dft": {"cubic_cell_side_angstrom": 10.623, "positions_angstrom": {"O": [[7.888, 7.853, 4.376], [5.03, 9.372, 8.526], [9.736, 7.586, 8.81], [0.747, 8.805, 2.187], [0.878, 0.087, 0.358], [1.776, 3.359, 4.014], [8.325, 5.372, 4.907], [3.403, 5.612, 7.801], [6.152, 1.174, 4.705], [1.338, 8.152, 10.39], [9.714, 0.493, 6.165], [1.057, 2.259, 9.592], [8.623, 5.517, 2.43], [1.423, 1.173, 7.254], [0.578, 9.169, 7.253], [8.126, 3.069, 2.195], [3.904, 2.417, 5.262], [2.106, 7.775, 4.165], [5.229, 5.914, 2.052], [0.184, 6.24, 1.156], [1.107, 6.544, 7.27], [9.309, 4.287, 0.203], [0.176, 1.232, 3.876], [3.471, 2.471, 8.442], [5.644, 2.306, 9.97], [6.129, 8.701, 6.225], [10.313, 6.927, 3.892], [1.439, 3.898, 7.624], [3.982, 4.822, 4.223], [6.465, 0.706, 2.096], [9.355, 1.671, 0.216], [10.577, 9.385, 4.532], [3.606, 8.157, 6.692], [5.705, 1.847, 7.219], [0.192, 3.004, 1.929], [8.355, 0.094, 3.889], [5.054, 7.829, 0.15], [6.546, 4.306, 3.594], [4.065, 2.82, 2.569], [1.575, 5.581, 9.716], [4.283, 10.611, 6.212], [4.503, 5.324, 10.239], [10.069, 0.338, 8.75], [5.519, 4.175, 8.117], [5.705, 6.818, 8.461], [7.315, 8.663, 9.5], [2.857, 6.576, 1.187], [9.507, 9.052, 0.329], [9.452, 7.307, 6.327], [5.983, 9.361, 3.697], [8.34, 6.705, 0.169], [9.638, 3.549, 4.144], [5.439, 6.804, 4.516]], "Si": [[0.463, 9.194, 0.676], [1.818, 5.367, 8.164], [0.023, 1.1, 10.053], [6.756, 0.182, 3.554], [0.158, 0.126, 7.315], [1.494, 6.634, 0.318], [0.664, 8.219, 3.681], [4.825, 5.488, 8.655], [5.021, 1.372, 5.832], [9.804, 0.164, 4.575], [8.289, 4.359, 3.552], [6.372, 8.188, 4.718], [5.39, 5.435, 3.588], [8.714, 8.043, 9.977], [5.778, 8.202, 9.346], [10.529, 7.708, 7.42], [4.732, 9.236, 6.921], [1.888, 2.416, 8.206], [9.388, 2.972, 1.152], [9.284, 5.702, 0.992], [3.409, 3.23, 3.943], [9.019, 6.808, 4.858], [5.115, 2.624, 8.514], [0.312, 2.802, 3.538], [4.416, 6.467, 0.773]], "Y": [[3.067, 6.611, 5.527], [5.898, 2.563, 1.451]]}}, "run_times": ["a learned potential's quench at 7 K/ps in LAMMPS, 4 melts to a run, 4 runs (399 to 401 atoms): 4,237 to 4,422 s each on 4 vCPUs (AMD EPYC).", "a learned potential's quench of 6 small cells in LAMMPS (80 atoms): 270 s on 4 vCPUs (AMD EPYC).", "r²SCAN relaxation, 6 runs (80 to 82 atoms): 22 to 120 s each on 16 vCPUs (AMD EPYC, Intel Xeon).", "r²SCAN single point, 6 runs (80 to 82 atoms): 7 to 17 s each on 16 vCPUs (AMD EPYC, Intel Xeon).", "HSE06 single point, 6 runs (80 to 82 atoms): 13 to 23 s each on 16 vCPUs (AMD EPYC)."]}